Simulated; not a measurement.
{"material": "Pm-3m HoTl(110) on C2/c Y₂SiO₅(20-1)", "family": "metals on semiconductors and insulators", "design": {"substrate": "Y2SiO5", "film": "HoTl", "fit": 1}, "method": "One abrupt interface between two stoichiometric slabs in vacuum, at 0 K, with the film strained to the substrate. Indices are on the axes of each space group's standard setting. Each crystal was relaxed beforehand in r²SCAN+rVV10 in VASP. The learned potential PET-MAD ranked its faces and endings, and with D3 chose the arrangement, and but for magnetic metals and some other magnets set the film's thinning and inner displacements and each slab's far face, which DFT holds as they are. r²SCAN+rVV10 in our DFT code (PAW, 480 eV, dipole correction) relaxed up to 6 Å on each side of the interface, and the same atoms of each slab alone, for up to three pairs of endings. The values are those of the pair with the highest work of separation less the cost of its two cuts, which is the potential's less what the bare slabs gain in DFT. Band edges are those of the unstrained bulk crystals in HSE06, plus any spin–orbit shift from r²SCAN in VASP, lined up by the atoms' potentials in each slab's middle, and followed to the interface along any field there.", "check_against_measurements": {"summary": "The barriers were compared with published measurements on 249 pairs, whatever face was measured and with a pair's two barriers related by its measured gap, and were 0.45 eV off for electrons and 0.53 for holes (root mean square), with the largest misses on wide gaps. Their differences between two substrates under one metal beat predicting none, though for electrons only narrowly without the gaps of over 5 eV, but those between two metals on one substrate didn't: they were 0.44 eV off against 0.38, though 70% of those measured at 0.2 eV or more had the right sign. The works were compared with those of 62 pairs, mostly from liquid drops on ceramics or glass and then raised by 28% (the median by which the solid metals' calculated surface energies exceed their liquids' measured surface tensions), and were 0.76 J/m² too high on average, most of all on nitrides, SiC and diamond, and their differences were worse than predicting none (1.04 against 0.54 J/m²). The dipole is unchecked. Where two metals' barriers were calculated to differ by 0.65 eV or more, the measured difference was typically a third of that, so a ranking of metals is the calculation's, and may not hold in real contacts. The 25 electron barriers that were calculated at 0.6 eV or less, with 1.5 eV or more for holes, were 0.5 eV too low on average. About a fifth of the library was added after this comparison: most of its magnets, ordered alloys and semimetals, every crystal of over 24 atoms, and those with Pr, Nd or a noble gas. Eleven electron barriers with those metals, seven of them Cr's, were then 0.77 eV off, or 0.43 without Cr on BN, which was 2.2 eV too low. Three more were stopped unfinished.", "properties": {"electron barrier": {"bar": "missed, with an error in a change of substrate of 0.63 eV, against a bar of 0.40 and 1.31 for predicting no change", "least_change_taken_as_resolved": "0.65 eV"}, "hole barrier": {"bar": "missed, with an error in a change of substrate of 0.80 eV, against a bar of 0.40 and 1.71 for predicting no change", "least_change_taken_as_resolved": "0.8 eV"}}, "failed": {"a barrier's change between two metals on one substrate": "an error of 0.44 eV, against a bar of 0.40 and 0.38 for predicting no change", "work of separation": "an error in a change of 1.04 J/m², against a bar of 0.45 and 0.54 for predicting no change"}}, "known_limit": "Against measurements of liquid metals on crystals with a gap, this method's works of separation did worse than predicting no change. They are those of ideal, clean faces, and can be many times the measured ones, above all on diamond, SiC and nitrides. Where our DFT code holds a lanthanide's 4f shell in the core, it uses pslibrary's PAW files with an added f projector. That projector was set by agreement with VASP, so a repeat in VASP isn't wholly independent. Our DFT code often warns that a k-mesh, which is shifted off Γ, lacks the crystal's symmetry. For 107 bulk crystals with that warning, the HSE06 gaps were within 0.1 eV of VASP's. Its effect on the slabs is untested.", "warnings": ["The 4f electrons of Ho are held in the core, as for a trivalent atom, by pslibrary's PAW files with an added f projector that was set by agreement with VASP.", "Only those faces of Y₂SiO₅ that have small cells were tried, so it may have one of lower energy.", "Nothing tests how far the two crystals would react in time, or whether this interface could be grown. Other faces, endings or oxygen contents can give very different values."], "caution": "Some of these results are doubtful; see the notes after them.", "substrate": {"formula": "Y2SiO5", "space_group": "C2/c", "lattice_lengths_A": [14.412, 6.704, 10.377], "face": "(20-1)", "cells_in_the_ending": 1, "outer_planes_before_relaxing": "O, YO at 1.0 Å, YSiO₂ at 1.5 Å, O at 1.6 Å", "on_the_relaxed_bare_face": "each element's outermost atom lies at a depth of 0.0 Å for O, 0.9 Å for Y and 1.1 Å for Si", "hse06_gap_eV": 6.56, "r2scan_rvv10_gap_without_spin_orbit_coupling_eV": 5.42, "spin_orbit_coupling_included": true, "bare_ionisation_energy_eV": 7.45, "bare_electron_affinity_eV": 0.89}, "film": {"formula": "HoTl", "space_group": "Pm-3m", "lattice_lengths_A": [3.731, 3.731, 3.731], "face": "(110)", "cells_in_the_ending": 1, "outer_planes_before_relaxing": "HoTl, HoTl at 2.6 Å", "on_the_relaxed_bare_face": "each element's outermost atom lies at a depth of 0.0 Å for Tl and 0.1 Å for Ho", "note": "The lattice lengths are the unstrained crystal's, and the bare levels the strained film's.", "bare_work_function_eV": 3.79}, "fit": "6 cells of HoTl(110) on 2 of Y₂SiO₅(20-1), with [1-11] along [010], in 119.8 Å² and 252 atoms; the film is strained by +3.7% and −2.2% in the plane and −0.5% along its normal", "values": {"electron_barrier_eV": 1.32, "hole_barrier_eV": 5.24, "work_of_separation_J_per_m2": 1.69, "shortest_distance_across_A": 2.17, "interface_dipole_eV": 1.59}, "standard_errors": {}, "definitions": {"electron_barrier_eV": "The substrate's conduction edge less the Fermi level.", "hole_barrier_eV": "The Fermi level less the substrate's valence edge.", "work_of_separation_J_per_m2": "The energy to part the interface into two relaxed slabs, with the film still strained.", "shortest_distance_across_A": "The shortest distance between an atom of the substrate and one of the film.", "interface_dipole_eV": "How far joining raises the film's levels against the substrate's, from where a common vacuum level puts them."}, "search": ["the learned potential PET-MAD, with D3's dispersion, relaxed 32 placings, and has a work of separation of 1.76 J/m² for this one", "Y₂SiO₅ ends, before relaxing and in one cell of its face, in O, YO at 1.0 Å, YSiO₂ at 1.5 Å, O at 1.6 Å", "HoTl ends, before relaxing and in one cell of its face, in HoTl, HoTl at 2.6 Å", "the potential has no spin, and was given Y in place of Ho"], "other_endings": [], "bonding": "shortest distance across 2.17 Å (Ho–O, the film's atom first); contacts within 1.17 times their covalent radii and 0.7 Å of both atoms' shortest: Ho–O 8.3 per nm² at 2.17–2.71 Å, Tl–Y 6.7 per nm² at 3.06–3.67 Å", "structure": {"cell_A": [[6.704, 0.0, 0.0], [0.0, 17.875, 0.0], [0.0, 0.0, 48.0]], "symbols": "O O Y O Si Y O O O O Y Si O Y O O O O Y O Si Y O O O O Y Si O Y O O O O Y O Si Y O O O O Y Si O Y O O O O Y O Si Y O O O O Y Si O Y O O O O Y O Si Y O O O O Y Si O Y O O O O Y O Si Y O O O O Y Si O Y O O O O Y O Si Y O O O O Y Si O Y O O O O Y O Si Y O O O O Y Si O Y O O O O Y O Si Y O O O O Y Si O Y O O O O Y O Si Y O O O O Y Si O Y O O O O Y O Si Y O O O O Y Si O Y O O O O Y O Si Y O O O O Y Si O Y O O Ho Tl Ho Tl Ho Tl Ho Tl Ho Tl Ho Tl Ho Tl Ho Tl Ho Tl Ho Tl Ho Tl Ho Tl Ho Tl Ho Tl Ho Tl Ho Tl Ho Tl Ho Tl Ho Tl Ho Tl Ho Tl Ho Tl Ho Tl Ho Tl Ho Tl Ho Tl Ho Tl Ho Tl Ho Tl Ho Tl", "substrate_atoms": 192, "positions_from_the_learned_potential_A": [[3.13, 0.92, 7.33], [0.35, 5.81, 7.88], [4.96, 5.24, 8.27], [4.93, 7.51, 8.29], [2.76, 1.95, 8.48], [0.36, 7.99, 8.46], [2.53, 8.72, 8.71], [3.58, 3.39, 8.36], [3.18, 6.13, 9.3], [3.43, 1.19, 9.81], [5.62, 1.94, 9.35], [3.66, 7.71, 9.28], [1.22, 2.35, 8.95], [1.45, 4.76, 9.44], [5.94, 4.15, 9.82], [0.81, 6.86, 10.43], [4.19, 8.21, 10.72], [6.09, 1.83, 11.38], [1.71, 1.26, 11.53], [1.45, 3.86, 11.71], [0.59, 7.22, 11.99], [5.89, 4.04, 12.05], [3.84, 4.97, 12.15], [6.63, 8.68, 12.26], [3.36, 2.42, 12.61], [6.27, 6.15, 12.64], [4.2, 7.12, 12.73], [2.74, 3.92, 12.74], [1.94, 7.29, 12.94], [5.06, 0.92, 13.13], [0.65, 0.38, 13.34], [5.72, 2.97, 14.0], [2.37, 4.36, 14.25], [4.0, 6.96, 14.92], [1.71, 6.41, 15.12], [5.29, 0.04, 15.32], [6.09, 3.41, 15.51], [0.85, 0.22, 15.53], [2.91, 1.18, 15.62], [0.01, 4.91, 15.65], [6.7, 7.56, 16.15], [0.44, 2.36, 16.18], [2.5, 3.32, 16.27], [3.96, 0.13, 16.28], [4.77, 3.5, 16.48], [4.99, 6.06, 16.67], [2.7, 5.52, 16.88], [4.33, 8.11, 17.54], [4.33, 0.57, 17.79], [2.7, 3.16, 18.46], [4.99, 2.62, 18.66], [4.77, 5.18, 18.86], [3.96, 8.55, 19.05], [2.5, 5.36, 19.07], [0.44, 6.33, 19.15], [6.7, 1.12, 19.18], [0.01, 3.77, 19.69], [2.91, 7.5, 19.72], [0.85, 8.47, 19.81], [6.09, 5.27, 19.82], [5.29, 8.64, 20.02], [1.71, 2.27, 20.21], [4.0, 1.73, 20.42], [2.37, 4.32, 21.08], [5.72, 5.71, 21.33], [0.65, 8.31, 22.0], [5.06, 7.76, 22.2], [1.94, 1.39, 22.4], [2.75, 4.74, 22.58], [4.2, 1.58, 22.57], [6.27, 2.53, 22.73], [3.38, 6.24, 22.74], [3.36, 8.91, 23.24], [3.81, 3.71, 23.27], [5.87, 4.67, 23.32], [0.62, 1.47, 23.37], [1.43, 4.81, 23.57], [1.66, 7.4, 23.67], [6.07, 6.86, 23.98], [4.4, 0.51, 24.6], [0.98, 1.9, 24.89], [6.1, 4.55, 25.59], [1.65, 3.97, 25.75], [1.47, 6.5, 25.84], [3.97, 0.99, 26.07], [5.92, 6.71, 26.12], [3.86, 7.67, 26.12], [3.37, 2.49, 26.16], [3.41, 5.17, 26.87], [6.35, 8.89, 26.84], [0.81, 0.84, 26.86], [2.78, 6.67, 26.8], [5.26, 1.08, 27.11], [5.07, 3.53, 27.24], [0.63, 2.97, 27.53], [2.32, 7.27, 28.22], [6.48, 9.86, 7.33], [3.7, 14.74, 7.88], [1.61, 14.17, 8.27], [1.58, 16.45, 8.29], [6.11, 10.89, 8.48], [3.71, 16.93, 8.46], [5.88, 17.66, 8.71], [0.23, 12.32, 8.36], [6.53, 15.07, 9.3], [0.08, 10.12, 9.81], [2.27, 10.87, 9.35], [0.31, 16.64, 9.28], [4.58, 11.28, 8.95], [4.8, 13.7, 9.44], [2.59, 13.08, 9.82], [4.16, 15.8, 10.43], [0.84, 17.15, 10.72], [2.74, 10.77, 11.38], [5.07, 10.2, 11.53], [4.8, 12.8, 11.71], [3.94, 16.16, 11.99], [2.54, 12.97, 12.05], [0.49, 13.9, 12.15], [3.28, 17.62, 12.26], [0.01, 11.36, 12.61], [2.91, 15.09, 12.64], [0.85, 16.05, 12.73], [6.09, 12.86, 12.74], [5.29, 16.23, 12.94], [1.71, 9.86, 13.13], [4.0, 9.31, 13.34], [2.37, 11.91, 14.0], [5.72, 13.3, 14.25], [0.65, 15.89, 14.92], [5.06, 15.35, 15.12], [1.94, 8.98, 15.32], [2.74, 12.34, 15.51], [4.2, 9.15, 15.53], [6.27, 10.12, 15.62], [3.36, 13.85, 15.65], [3.34, 16.5, 16.15], [3.79, 11.29, 16.18], [5.86, 12.26, 16.27], [0.61, 9.07, 16.28], [1.41, 12.44, 16.48], [1.64, 15.0, 16.67], [6.06, 14.46, 16.88], [0.98, 17.05, 17.54], [0.98, 9.51, 17.79], [6.06, 12.1, 18.46], [1.64, 11.56, 18.66], [1.41, 14.12, 18.86], [0.61, 17.49, 19.05], [5.86, 14.3, 19.07], [3.79, 15.26, 19.15], [3.34, 10.05, 19.18], [3.36, 12.71, 19.69], [6.27, 16.44, 19.72], [4.2, 17.4, 19.81], [2.74, 14.21, 19.82], [1.94, 17.58, 20.02], [5.06, 11.21, 20.21], [0.65, 10.66, 20.42], [5.72, 13.26, 21.08], [2.37, 14.65, 21.33], [4.0, 17.24, 22.0], [1.71, 16.7, 22.2], [5.29, 10.33, 22.4], [6.1, 13.66, 22.59], [0.86, 10.51, 22.56], [2.92, 11.46, 22.79], [0.02, 15.16, 22.76], [0.01, 17.84, 23.22], [0.46, 12.64, 23.26], [2.51, 13.61, 23.32], [3.99, 10.4, 23.39], [4.78, 13.71, 23.58], [5.02, 16.36, 23.68], [2.72, 15.79, 23.99], [0.98, 9.44, 24.59], [4.37, 10.8, 24.93], [2.72, 13.48, 25.62], [4.98, 12.89, 25.78], [4.82, 15.35, 25.83], [0.63, 9.95, 26.06], [2.54, 15.67, 26.12], [0.46, 16.58, 26.1], [0.04, 11.46, 26.17], [0.02, 14.16, 27.14], [2.9, 17.8, 26.7], [4.19, 9.74, 26.91], [6.07, 15.64, 26.82], [1.94, 10.03, 27.06], [1.75, 12.43, 27.29], [3.99, 11.87, 27.55], [5.55, 16.28, 28.2], [1.0, 11.63, 40.54], [4.36, 11.63, 40.67], [3.24, 10.16, 37.88], [2.12, 13.13, 37.88], [1.0, 11.64, 35.23], [4.35, 11.64, 35.23], [2.73, 10.07, 32.39], [2.43, 13.19, 32.49], [4.28, 11.87, 29.76], [0.84, 11.89, 30.25], [3.24, 14.61, 40.54], [6.6, 14.61, 40.67], [5.47, 13.14, 37.88], [4.36, 16.11, 37.88], [3.24, 14.62, 35.23], [6.59, 14.62, 35.23], [5.6, 13.26, 32.65], [4.81, 16.3, 32.14], [6.48, 14.79, 29.64], [2.99, 14.78, 29.7], [1.0, 2.69, 40.54], [4.36, 2.69, 40.67], [3.24, 1.22, 37.88], [2.12, 4.2, 37.88], [1.0, 2.71, 35.23], [4.35, 2.71, 35.23], [3.25, 1.22, 32.61], [2.03, 4.27, 32.58], [0.88, 2.96, 29.73], [4.06, 3.07, 30.13], [5.47, 17.59, 40.54], [2.13, 17.59, 40.67], [1.0, 16.11, 37.88], [6.59, 1.22, 37.88], [5.47, 17.6, 35.23], [2.12, 17.6, 35.23], [1.32, 16.1, 32.56], [6.62, 1.2, 32.48], [4.82, 0.17, 29.34], [1.5, 17.8, 29.93], [3.24, 5.67, 40.54], [6.6, 5.67, 40.67], [5.47, 4.2, 37.88], [4.36, 7.18, 37.88], [3.24, 5.69, 35.23], [6.59, 5.69, 35.23], [5.45, 4.22, 32.65], [3.97, 7.21, 32.65], [2.94, 6.03, 29.98], [6.2, 5.95, 29.51], [5.47, 8.65, 40.54], [2.13, 8.65, 40.67], [1.0, 7.18, 37.88], [6.59, 10.15, 37.88], [5.47, 8.66, 35.23], [2.12, 8.66, 35.23], [0.53, 7.18, 32.38], [6.14, 10.17, 32.41], [1.05, 8.95, 29.04], [4.69, 8.8, 30.01]], "relaxed_positions_A": [[3.13, 0.92, 7.33], [0.35, 5.81, 7.88], [4.96, 5.24, 8.27], [4.93, 7.51, 8.29], [2.76, 1.95, 8.48], [0.36, 7.99, 8.46], [2.53, 8.72, 8.71], [3.58, 3.39, 8.36], [3.18, 6.13, 9.3], [3.43, 1.19, 9.81], [5.62, 1.94, 9.35], [3.66, 7.71, 9.28], [1.22, 2.35, 8.95], [1.45, 4.76, 9.44], [5.94, 4.15, 9.82], [0.81, 6.86, 10.43], [4.19, 8.21, 10.72], [6.09, 1.83, 11.38], [1.71, 1.26, 11.53], [1.45, 3.86, 11.71], [0.59, 7.22, 11.99], [5.89, 4.04, 12.05], [3.84, 4.97, 12.15], [6.63, 8.68, 12.26], [3.36, 2.42, 12.61], [6.27, 6.15, 12.64], [4.2, 7.12, 12.73], [2.74, 3.92, 12.74], [1.94, 7.29, 12.94], [5.06, 0.92, 13.13], [0.65, 0.38, 13.34], [5.72, 2.97, 14.0], [2.37, 4.36, 14.25], [4.0, 6.96, 14.92], [1.71, 6.41, 15.12], [5.29, 0.04, 15.32], [6.09, 3.41, 15.51], [0.85, 0.22, 15.53], [2.91, 1.18, 15.62], [0.01, 4.91, 15.65], [6.7, 7.56, 16.15], [0.44, 2.36, 16.18], [2.5, 3.32, 16.27], [3.96, 0.13, 16.28], [4.77, 3.5, 16.48], [4.99, 6.06, 16.67], [2.7, 5.52, 16.88], [4.33, 8.11, 17.54], [4.33, 0.57, 17.79], [2.7, 3.16, 18.46], [4.99, 2.62, 18.66], [4.77, 5.18, 18.86], [3.96, 8.55, 19.05], [2.5, 5.36, 19.07], [0.44, 6.33, 19.15], [6.7, 1.12, 19.18], [0.01, 3.77, 19.69], [2.91, 7.5, 19.72], [0.85, 8.47, 19.81], [6.09, 5.27, 19.82], [5.29, 8.64, 20.02], [1.71, 2.27, 20.21], [4.0, 1.73, 20.42], [2.37, 4.32, 21.08], [5.72, 5.71, 21.33], [0.65, 8.31, 22.0], [5.06, 7.76, 22.2], [1.94, 1.39, 22.4], [2.76, 4.74, 22.59], [4.21, 1.57, 22.6], [6.28, 2.53, 22.65], [3.35, 6.26, 22.71], [3.32, 8.93, 23.16], [3.85, 3.71, 23.21], [5.9, 4.66, 23.33], [0.6, 1.48, 23.35], [1.45, 4.79, 23.58], [1.66, 7.41, 23.72], [6.06, 6.85, 23.94], [4.43, 0.54, 24.62], [0.91, 1.92, 24.87], [6.06, 4.52, 25.56], [1.59, 3.97, 25.82], [1.38, 6.49, 25.85], [3.9, 0.99, 26.07], [5.81, 6.68, 26.11], [3.74, 7.71, 25.93], [3.34, 2.52, 26.1], [3.44, 5.24, 26.74], [6.26, 8.86, 26.75], [0.69, 0.8, 26.84], [2.73, 6.71, 26.72], [5.14, 1.04, 27.16], [5.01, 3.55, 27.26], [0.55, 2.92, 27.52], [2.39, 7.34, 28.16], [6.48, 9.86, 7.33], [3.7, 14.74, 7.88], [1.61, 14.17, 8.27], [1.58, 16.45, 8.29], [6.11, 10.89, 8.48], [3.71, 16.93, 8.46], [5.88, 17.66, 8.71], [0.23, 12.32, 8.36], [6.53, 15.07, 9.3], [0.08, 10.12, 9.81], [2.27, 10.87, 9.35], [0.31, 16.64, 9.28], [4.58, 11.28, 8.95], [4.8, 13.7, 9.44], [2.59, 13.08, 9.82], [4.16, 15.8, 10.43], [0.84, 17.15, 10.72], [2.74, 10.77, 11.38], [5.07, 10.2, 11.53], [4.8, 12.8, 11.71], [3.94, 16.16, 11.99], [2.54, 12.97, 12.05], [0.49, 13.9, 12.15], [3.28, 17.62, 12.26], [0.01, 11.36, 12.61], [2.91, 15.09, 12.64], [0.85, 16.05, 12.73], [6.09, 12.86, 12.74], [5.29, 16.23, 12.94], [1.71, 9.86, 13.13], [4.0, 9.31, 13.34], [2.37, 11.91, 14.0], [5.72, 13.3, 14.25], [0.65, 15.89, 14.92], [5.06, 15.35, 15.12], [1.94, 8.98, 15.32], [2.74, 12.34, 15.51], [4.2, 9.15, 15.53], [6.27, 10.12, 15.62], [3.36, 13.85, 15.65], [3.34, 16.5, 16.15], [3.79, 11.29, 16.18], [5.86, 12.26, 16.27], [0.61, 9.07, 16.28], [1.41, 12.44, 16.48], [1.64, 15.0, 16.67], [6.06, 14.46, 16.88], [0.98, 17.05, 17.54], [0.98, 9.51, 17.79], [6.06, 12.1, 18.46], [1.64, 11.56, 18.66], [1.41, 14.12, 18.86], [0.61, 17.49, 19.05], [5.86, 14.3, 19.07], [3.79, 15.26, 19.15], [3.34, 10.05, 19.18], [3.36, 12.71, 19.69], [6.27, 16.44, 19.72], [4.2, 17.4, 19.81], [2.74, 14.21, 19.82], [1.94, 17.58, 20.02], [5.06, 11.21, 20.21], [0.65, 10.66, 20.42], [5.72, 13.26, 21.08], [2.37, 14.65, 21.33], [4.0, 17.24, 22.0], [1.71, 16.7, 22.2], [5.29, 10.33, 22.4], [6.1, 13.67, 22.6], [0.87, 10.5, 22.58], [2.93, 11.49, 22.7], [-0.0, 15.18, 22.73], [-0.01, 17.86, 23.18], [0.48, 12.64, 23.22], [2.52, 13.61, 23.34], [3.96, 10.41, 23.36], [4.79, 13.71, 23.6], [5.02, 16.36, 23.74], [2.71, 15.79, 23.96], [0.97, 9.45, 24.58], [4.28, 10.81, 24.91], [2.65, 13.46, 25.59], [4.91, 12.88, 25.83], [4.71, 15.37, 25.88], [0.56, 9.93, 26.05], [2.45, 15.66, 26.11], [0.35, 16.55, 25.95], [-0.03, 11.45, 26.12], [-0.03, 14.15, 27.07], [2.77, 17.81, 26.55], [4.11, 9.72, 26.91], [6.02, 15.64, 26.8], [1.85, 10.01, 27.07], [1.68, 12.42, 27.27], [3.91, 11.85, 27.54], [5.69, 16.32, 28.21], [0.93, 11.72, 40.4], [4.29, 11.72, 40.53], [3.16, 10.24, 37.74], [2.05, 13.22, 37.73], [0.93, 11.73, 35.09], [4.28, 11.73, 35.09], [2.7, 10.1, 32.27], [2.27, 13.26, 32.33], [4.26, 11.9, 29.69], [0.75, 11.82, 30.16], [3.16, 14.7, 40.4], [6.52, 14.7, 40.53], [5.4, 13.22, 37.74], [4.28, 16.2, 37.73], [3.16, 14.71, 35.09], [6.51, 14.71, 35.09], [5.44, 13.28, 32.55], [4.75, 16.3, 32.14], [6.59, 14.81, 29.63], [3.05, 14.8, 29.63], [0.93, 2.78, 40.4], [4.29, 2.78, 40.53], [3.16, 1.31, 37.74], [2.05, 4.28, 37.73], [0.93, 2.79, 35.09], [4.28, 2.79, 35.09], [3.17, 1.27, 32.53], [1.97, 4.34, 32.49], [0.87, 3.04, 29.66], [3.95, 3.06, 30.08], [5.4, 17.67, 40.4], [2.05, 17.67, 40.53], [0.93, 16.2, 37.74], [6.51, 1.3, 37.73], [5.4, 17.69, 35.09], [2.04, 17.69, 35.09], [1.31, 16.17, 32.45], [6.55, 1.23, 32.41], [4.91, 0.15, 29.42], [1.54, 17.86, 29.9], [3.16, 5.76, 40.4], [6.52, 5.76, 40.53], [5.4, 4.28, 37.74], [4.28, 7.26, 37.73], [3.16, 5.77, 35.09], [6.51, 5.77, 35.09], [5.41, 4.27, 32.5], [3.98, 7.25, 32.56], [2.94, 6.06, 29.9], [6.24, 5.97, 29.46], [5.4, 8.74, 40.4], [2.05, 8.74, 40.53], [0.93, 7.26, 37.74], [6.51, 10.24, 37.73], [5.4, 8.75, 35.09], [2.04, 8.75, 35.09], [0.51, 7.22, 32.24], [6.08, 10.19, 32.33], [1.01, 8.9, 29.04], [4.66, 8.85, 29.94]], "largest_force_eV_per_A": 0.043}, "notes_on_the_results": {"warnings": ["The joined cell has rearranged, moving an atom of Ho in HoTl by 4.5 Å, and another search could end elsewhere."]}, "run_times": ["structure search with the learned potential PET-MAD and D3 (252 atoms): 762 s on 16 vCPUs (Intel Xeon).", "r²SCAN+rVV10 potentials and edges of a bulk crystal in our DFT code (32 atoms): 22 s on 16 vCPUs (Intel Xeon).", "HSE06 band edges of a bulk crystal in our DFT code (32 atoms): 7 s on 60 vCPUs (AMD EPYC).", "r²SCAN+rVV10 relaxation of a slab in our DFT code (252 atoms): 2,763 s on 60 vCPUs (Intel Xeon).", "r²SCAN+rVV10 single point of a slab in our DFT code (252 atoms): 480 s on 60 vCPUs (Intel Xeon).", "r²SCAN+rVV10 relaxation of a slab in our DFT code, 2 runs (60 to 192 atoms): 181 to 310 s each on 16 vCPUs (AMD EPYC, Intel Xeon).", "r²SCAN+rVV10 single point of a slab in our DFT code, 2 runs (60 to 192 atoms): 82 to 267 s each on 16 vCPUs (AMD EPYC)."]}